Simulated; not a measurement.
{"property": "segregation of a dopant, solute or vacancy to a planar fault", "host": "SiC", "host_structure": "4H", "fault": "single Shockley stacking fault (3,1) on (0 0 0 1)", "guest": "Ga on a site of Si, at a charge of −1", "series": ["Guests on sites of Si at the single Shockley stacking fault (3,1) on (0 0 0 1) in 4H-SiC"], "definition": "A segregation energy is that of the cell with the guest at a site, less that with it at the reference, 14.2 Å from the fault's middle. A negative one means that the fault binds the guest. The fault's numbers are Zhdanov's, counted towards the Si face. The cell has a uniform background of opposite charge, and no free carriers. The record is for this charge alone, which needn't be the stable one. The fault is polar: in r²SCAN an electron's potential energy steps by −0.009 eV across it, as the height rises towards the cation face. So a negative guest lies 0.009 eV higher anywhere below the fault, until free carriers screen the step. Its energies are shifted to count from the crystal on the other side, with the repeated cell's own field taken out. Every method takes r²SCAN's step, so they agree more than they otherwise would. The perfect crystal has two unlike sites, and the reference is the lower, which is hexagonal. Far from the fault the cubic one lies 0.055 eV higher in r²SCAN, and that much of such a site's energy isn't the fault's doing.", "method": "r²SCAN in VASP 6.6.1, with plane waves and PAW, in a fixed periodic cell of 288 sites, in which the faults lie 30 Å apart and the guest 10.7 Å from its images. The learned potential PET-MAD, which knows no charge, relaxed 24 starts, with the guest or its neighbours pushed off each site. r²SCAN relaxed every atom, from each ideal site, shaken and without symmetry. It took the PAW files C, Si and Ga_d, and our own optimiser moved the atoms. Any Bader charges are critic2's, on VASP's grid, and any moments are within the PAW spheres. The plane waves had a cutoff of 500 eV, with Gaussian smearing of 0.01 eV, and energies are taken to zero width. The k-mesh was 2×2×1, shifted off Γ. Each final structure was run with and without spin, unless it had closed shells and a gap of over 0.4 eV, and the lower state kept. HSE06 and PBEsol repeated the main sites as single points on r²SCAN's structures, at 500 and 500 eV. The structures were scaled by 1.001 for PBEsol, which brings the pure host to that functional's own volume. HSE06 began from r²SCAN's spin, at the one k-point (¼, ¼, ¼) and with a coarser grid for the orbitals, and its energies add r²SCAN's change from those to its own mesh and grid. There is no spin–orbit coupling, and no vibration or temperature. Neighbours are listed out to 2.30 Å, or to 1.22 times the nearest one's distance if that is more. The clean fault's and the perfect crystal's values are from smaller cells, with their own meshes and cutoffs. VASP's warning BRMIX is harmless where it comes from starting a charged cell with neutral atoms' densities.", "known_errors": "No segregation energy has been checked against a measurement. Wider or longer cells moved ten guests' energies by 0.003 eV (3%) on average, and at most by 0.019. A search with about three times the starts, and harder shakes, changed one of 32 cases drawn at random by over 0.01 eV: an interstitial H, by 0.08. None of those guests had a lone pair. Any checks and tests that are quoted were made in another program, our DFT code, on like cells. On 33 cases in semiconductors, the two programs' segregation energies differed on average by 0.005 eV (2%) in r²SCAN and 0.004 (2%) in HSE06, and at most by 0.04 of 1.5 eV.", "segregation_energy_on_the_site_nearest_the_fault's_middle_eV": {"r2SCAN": 0.017, "HSE06": 0.017, "PBEsol": 0.018}, "agreement": "The methods agree on the sign. They span 0.001, or 6% of their mean size.", "lowest_site_near_the_fault": {"height_ang": 1.57, "segregation_energy_eV": {"r2SCAN": -0.062, "HSE06": -0.065, "PBEsol": -0.06}}, "sites": [{"height_ang": -0.95, "segregation_energy_eV": {"r2SCAN": 0.017, "HSE06": 0.017, "PBEsol": 0.018}, "r2SCAN": {"without_the_guest": {"stacking": "cubic", "neighbours_ang": "3 C at 1.883, 1 C at 1.888"}, "neighbours_ang": "3 C at 1.993, 1 C at 2.005", "move_off_the_site_ang": 0.0, "bader_charge_e": 1.3, "gap_on_a_mesh_that_misses_the_band_edges_eV": 2.59}}, {"height_ang": 1.57, "segregation_energy_eV": {"r2SCAN": -0.062, "HSE06": -0.065, "PBEsol": -0.06}, "r2SCAN": {"without_the_guest": {"stacking": "hexagonal", "neighbours_ang": "3 C at 1.884, 1 C at 1.893"}, "neighbours_ang": "3 C at 1.994, 1 C at 2.006", "move_off_the_site_ang": 0.0, "bader_charge_e": 1.3, "gap_on_a_mesh_that_misses_the_band_edges_eV": 2.58}}, {"height_ang": -3.47, "segregation_energy_eV": {"r2SCAN": 0.066}, "r2SCAN": {"without_the_guest": {"stacking": "cubic", "neighbours_ang": "3 C at 1.882, 1 C at 1.888"}, "neighbours_ang": "4 C at 1.998", "move_off_the_site_ang": 0.01, "bader_charge_e": 1.3, "gap_on_a_mesh_that_misses_the_band_edges_eV": 2.53}}, {"height_ang": 4.09, "segregation_energy_eV": {"r2SCAN": -0.018}, "r2SCAN": {"without_the_guest": {"stacking": "hexagonal", "neighbours_ang": "3 C at 1.884, 1 C at 1.893"}, "neighbours_ang": "4 C at 1.999", "move_off_the_site_ang": 0.01, "bader_charge_e": 1.3, "gap_on_a_mesh_that_misses_the_band_edges_eV": 2.47}}, {"height_ang": -13.54, "segregation_energy_eV": {"r2SCAN": 0.064}, "r2SCAN": {"without_the_guest": {"stacking": "cubic", "neighbours_ang": "3 C at 1.882, 1 C at 1.888"}, "neighbours_ang": "4 C at 1.997", "move_off_the_site_ang": 0.01, "bader_charge_e": 1.3, "gap_on_a_mesh_that_misses_the_band_edges_eV": 2.22}}, {"height_ang": 14.16, "role": "the reference", "stands_at_eV": 0.0, "r2SCAN": {"without_the_guest": {"stacking": "hexagonal", "neighbours_ang": "3 C at 1.885, 1 C at 1.894"}, "neighbours_ang": "3 C at 1.995, 1 C at 2.006", "move_off_the_site_ang": 0.0, "bader_charge_e": 1.3, "gap_on_a_mesh_that_misses_the_band_edges_eV": 2.21}}], "clean_fault_r2SCAN": {"energy_mJ_per_m2": 15.1, "expansion_along_the_normal_ang": 0.001, "volume_for_each_site_ang3": 10.32}, "perfect_crystal_r2SCAN": {"space_group": "P6_3mc (186)", "unstrained_cell_to_which_the_indices_refer": {"a_ang": 3.076, "b_ang": 3.076, "c_ang": 10.071, "alpha": 90.0, "beta": 90.0, "gamma": 120.0}, "bulk_modulus_at_fixed_shape_and_sites_GPa": 228, "unstrained_gap_on_its_own_denser_mesh_eV": 2.61}, "structures_r2SCAN": {"about": "The atoms are those nearest the guest, in Å from it, with z along the fault's normal.", "cell_ang": [[9.228, -5.328, 0.0], [0.0, 10.655, 0.0], [-1.538, -0.888, 30.214]], "at_a_height_of_-0.95_ang": ["Ga 0.000 0.000 0.000", "C -1.628 -0.940 -0.661", "C 0.000 1.880 -0.661", "C 1.628 -0.940 -0.662", "C 0.000 0.000 2.005", "Si -1.551 -0.896 -2.505", "Si 0.000 1.792 -2.505", "Si 1.528 2.674 -0.010", "Si 1.552 -0.895 -2.505", "Si 3.080 -0.014 -0.010", "Si -1.552 -2.660 -0.009", "Si 1.552 -2.660 -0.010", "Si -3.080 -0.014 -0.009", "Si -1.528 2.675 -0.010", "Si -1.530 0.884 2.529", "Si 0.000 -1.767 2.529", "Si 1.530 0.884 2.529"], "at_the_reference": ["Ga 0.000 0.000 0.000", "C 1.627 0.940 -0.668", "C 0.000 -1.879 -0.668", "C -1.628 0.940 -0.668", "C -0.001 0.000 2.006", "Si 3.079 0.016 -0.011", "Si 1.553 2.659 -0.012", "Si -1.526 -2.675 -0.012", "Si 1.526 -2.675 -0.012", "Si -3.080 0.016 -0.012", "Si -1.554 2.659 -0.012", "Si 1.529 0.883 2.526", "Si 1.550 0.895 -2.510", "Si -0.001 -1.767 2.526", "Si -1.530 0.883 2.526", "Si 0.000 -1.791 -2.510", "Si -1.552 0.896 -2.510"]}, "run_times": ["r²SCAN relaxation of the perfect crystal, in VASP (8 atoms): 614 s on 16 vCPUs (AMD EPYC).", "r²SCAN relaxation of a fault, with single points of it and of the perfect crystal, in VASP, 2 runs (24 to 40 atoms): 473 to 1,213 s each on 32 vCPUs (AMD EPYC).", "a search of a guest's sites and forms on the learned potential PET-MAD (288 atoms): 189 s on 16 vCPUs (AMD EPYC).", "r²SCAN runs of the wide cell without a guest, in VASP, 2 runs (288 atoms): 888 to 6,084 s each on 32 vCPUs (AMD EPYC).", "r²SCAN relaxation and single point of a guest at one site, in VASP, 6 runs (288 atoms): 7,307 to 12,904 s each on 32 vCPUs (AMD EPYC).", "HSE06 single points on r²SCAN's structures, in VASP, 3 runs (288 atoms): 3,579 to 4,020 s each on 32 vCPUs (AMD EPYC).", "PBEsol search for the perfect crystal's volume, in VASP (8 atoms): 41 s on 16 vCPUs (AMD EPYC).", "PBEsol single points on r²SCAN's structures, in VASP, 3 runs (288 atoms): 438 to 471 s each on 32 vCPUs (AMD EPYC)."]}